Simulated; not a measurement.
{"material": "P-4m2 Si₃Ge(112) [diamond structure (110)] on P-4m2 InGaSb₂(100) [zincblende (110)]", "family": "junctions of semiconductors and insulators", "design": {"substrate": "InGaSb2", "film": "Si3Ge", "fit": 1}, "method": "One abrupt interface between two stoichiometric slabs in vacuum, at 0 K, with the film strained to the substrate. Indices are on the axes of each space group's standard setting. Each crystal was relaxed beforehand in r²SCAN+rVV10 in VASP. The learned potential PET-MAD ranked its faces and endings, and with D3 chose the arrangement, and but for magnetic metals and some other magnets set the film's thinning and inner displacements and each slab's far face, which DFT holds as they are. r²SCAN+rVV10 in our DFT code (PAW, 480 eV, dipole correction) relaxed up to 6 Å on each side of the interface, and the same atoms of each slab alone, for up to three pairs of endings. The values are those of the pair with the highest work of separation less the cost of its two cuts, which is the potential's less what the bare slabs gain in DFT. Band edges are those of the unstrained bulk crystals in HSE06, plus any spin–orbit shift from r²SCAN in VASP, lined up by the atoms' potentials in each slab's middle, and followed to the interface along any field there.", "check_against_measurements": {"summary": "The valence offsets were compared with published measurements on 103 pairs, whatever face was measured, and the conduction offsets on 40, many of them derived from measured gaps. They were 0.91 and 0.93 eV off (root mean square). Half of the valence offsets were within 0.38 eV, but 19 missed by over 1 eV, and the worst by 3.9 eV. Sorted afterwards, those with a face that is said to be made neutral by a partly filled plane, or with a warning of a field, did no better than predicting no change, and those with a gap of over 6 eV were about 1.2 eV off. The work and the dipole are unchecked. About a fifth of the library was added after this comparison: most of its magnets, ordered alloys and semimetals, every crystal of over 24 atoms, and those with Pr, Nd or a noble gas.", "properties": {"valence offset": {"bar": "missed, with a mean error in a change of 0.92 eV, against a bar of 0.35 and 1.76 for predicting no change", "least_change_taken_as_resolved": "0.95 eV"}, "conduction offset": {"bar": "missed, with a mean error in a change of 0.70 eV, against a bar of 0.35 and 1.42 for predicting no change", "least_change_taken_as_resolved": "0.95 eV"}}}, "warnings": ["Under this face, InGaSb₂'s ordered cell has planes with unlike shares of In and Ga, where a random alloy's are alike. So its bare levels and the values belong to this ordering and ending, and needn't be the alloy's.", "InGaSb₂ is a small ordered cell, which stands for a crystal whose mixed atoms are usually disordered. Its gap and band edges may differ from a random one's by a few tenths of an eV.", "Si₃Ge is a small ordered cell, which stands for a crystal whose mixed atoms are usually disordered. Its gap and band edges may differ from a random one's by a few tenths of an eV.", "Nothing tests how far the two crystals would react in time, or whether this interface could be grown. Other faces, endings or oxygen contents can give very different values."], "caution": "Some of these results are doubtful; see the notes after them.", "substrate": {"formula": "InGaSb2", "space_group": "P-4m2", "lattice_lengths_A": [4.445, 4.445, 6.388], "face": "(100)", "cells_in_the_ending": 1, "outer_planes_before_relaxing": "GaSb, InSb at 2.2 Å", "on_the_relaxed_bare_face": "each element's outermost atom lies at a depth of 0.0 Å for Sb, 0.9 Å for Ga and 2.4 Å for In", "hse06_gap_eV": 0.11, "r2scan_rvv10_gap_without_spin_orbit_coupling_eV": 0.06, "spin_orbit_coupling_included": true, "bare_ionisation_energy_eV": 4.59, "bare_electron_affinity_eV": 4.47}, "film": {"formula": "Si3Ge", "space_group": "P-4m2", "lattice_lengths_A": [3.868, 3.868, 5.496], "face": "(112)", "cells_in_the_ending": 1, "outer_planes_before_relaxing": "Si₃Ge, Si₃Ge at 2.0 Å", "on_the_relaxed_bare_face": "each element's outermost atom lies at a depth of 0.0 Å for Ge and 0.3 Å for Si", "note": "The lattice lengths are the unstrained crystal's, and the bare levels the strained film's.", "hse06_gap_eV": 0.82, "r2scan_rvv10_gap_without_spin_orbit_coupling_eV": 0.47, "spin_orbit_coupling_included": true, "bare_ionisation_energy_eV": 5.23, "bare_electron_affinity_eV": 4.41}, "fit": "2 cells of Si₃Ge(112) on 3 of InGaSb₂(100), with [11-1] along [011], in 85.2 Å² and 164 atoms; the film is strained by +1.0% and −0.6% in the plane and +0.0% along its normal", "values": {"valence_offset_eV": -0.16, "conduction_offset_eV": 0.55, "work_of_separation_J_per_m2": 1.5, "shortest_distance_across_A": 2.38, "interface_dipole_eV": 0.49, "alignment": "straddling (type I), with the lower conduction edge in InGaSb₂ and the higher valence edge in InGaSb₂"}, "standard_errors": {"work_of_separation_J_per_m2": 0.02, "valence_offset_eV": 0.2, "conduction_offset_eV": 0.2, "interface_dipole_eV": 0.22, "shortest_distance_across_A": 0.08}, "definitions": {"valence_offset_eV": "The film's valence edge less the substrate's.", "conduction_offset_eV": "The film's conduction edge less the substrate's.", "work_of_separation_J_per_m2": "The energy to part the interface into two relaxed slabs, with the film still strained.", "shortest_distance_across_A": "The shortest distance between an atom of the substrate and one of the film.", "interface_dipole_eV": "How far joining raises the film's levels against the substrate's, from where a common vacuum level puts them.", "standard_errors": "Rough allowances for tied endings, a field in a slab, charge in r²SCAN's bands or a semimetal's gap on the k-mesh. They aren't statistical, and leave out the method's own error."}, "search": ["the learned potential PET-MAD, with D3's dispersion, relaxed 32 placings of 2 pairs of endings, and has a work of separation of 1.43 J/m² for this one", "InGaSb₂ ends, before relaxing and in one cell of its face, in GaSb, InSb at 2.2 Å", "Si₃Ge ends, before relaxing and in one cell of its face, in Si₃Ge, Si₃Ge at 2.0 Å", "InGaSb₂'s indices are on its ordered cell's axes, and its (100) is the (110) face of its parent zincblende", "Si₃Ge's indices are on its ordered cell's axes, and its (112) is the (110) face of its parent diamond structure", "the far face of Si₃Ge, away from the interface, is capped with hydrogen, which the count of atoms includes"], "other_endings": ["in the same DFT with InGaSb₂ ending in InSb, GaSb at 2.2 Å, which ranks 0.05 J/m² behind: valence offset −0.15 eV, conduction offset +0.57 eV, dipole +0.65 eV and work of separation 1.46 J/m², with a bare ionisation energy of 4.44 eV for InGaSb₂ and Si–In nearest across (its joined cell's furthest atom, of In, moved 0.90 Å; less sure, for charge in r²SCAN's own bands and states deep in a bare slab's gap)", "another pair of endings ties with the first, in this ranking or in the potential's alone, so its values could have come first"], "bonding": "shortest distance across 2.38 Å (Si–Ga, the film's atom first); contacts within 1.17 times their covalent radii and 0.7 Å of both atoms' shortest: Si–Ga 3.5 per nm² at 2.38–2.54 Å, Ge–Ga 1.2 per nm² at 2.47 Å, Si–Sb 3.5 per nm² at 2.55–2.60 Å, Ge–Sb 1.2 per nm² at 2.83 Å", "structure": {"cell_A": [[4.445, 6.388, 0.0], [-8.889, 6.388, 0.0], [0.0, 0.0, 60.48]], "symbols": "In Sb Ga Sb In Sb Ga Sb In Sb Ga Sb In Sb Ga Sb In Sb Ga Sb In Sb Ga Sb In Sb Ga Sb In Sb Ga Sb In Sb Ga Sb In Sb Ga Sb In Sb Ga Sb In Sb Ga Sb In Sb Ga Sb In Sb Ga Sb In Sb Ga Sb Si Ge Si Si Si Ge Si Si Si Ge Si Si Si Ge Si Si Si Ge Si Si Si Ge Si Si Si Ge Si Si Si Ge Si Si Si Ge Si Si Si Ge Si Si Si Ge Si Si Si Ge Si Si H H H H Si Ge Si Si Si Ge Si Si Si Ge Si Si Si Ge Si Si Si Ge Si Si Si Ge Si Si Si Ge Si Si Si Ge Si Si Si Ge Si Si Si Ge Si Si Si Ge Si Si Si Ge Si Si H H H H", "substrate_atoms": 60, "positions_from_the_learned_potential_A": [[-4.45, 5.94, 8.59], [-2.23, 10.85, 7.84], [-2.22, 9.63, 10.23], [-4.44, 8.14, 10.29], [-4.44, 6.39, 12.5], [-2.22, 11.07, 12.5], [-2.22, 9.58, 14.73], [-4.44, 8.1, 14.73], [-4.44, 6.39, 16.95], [-2.22, 11.07, 16.95], [-2.22, 9.58, 19.17], [-4.44, 8.1, 19.17], [-4.44, 6.39, 21.39], [-2.22, 11.07, 21.39], [-2.3, 9.58, 23.56], [-4.48, 8.09, 23.62], [-4.3, 6.26, 25.77], [-2.21, 11.16, 25.68], [-2.5, 9.75, 27.85], [-4.63, 8.24, 27.65], [-4.45, 12.33, 8.59], [2.22, 4.46, 7.84], [2.23, 3.25, 10.23], [0.0, 1.75, 10.29], [0.0, 0.0, 12.5], [2.22, 4.68, 12.5], [2.22, 3.19, 14.73], [0.0, 1.71, 14.73], [0.0, 0.0, 16.95], [2.22, 4.68, 16.95], [2.22, 3.19, 19.17], [0.0, 1.71, 19.17], [0.0, 0.0, 21.39], [2.22, 4.68, 21.39], [2.19, 3.22, 23.68], [-0.0, 1.67, 23.69], [0.01, 0.05, 26.01], [2.24, 4.69, 26.03], [1.79, 3.98, 28.6], [0.24, 1.6, 28.43], [-0.01, 5.94, 8.59], [-2.23, 4.46, 7.84], [-2.22, 3.25, 10.23], [0.0, 8.14, 10.29], [-0.0, 6.39, 12.5], [-2.22, 4.68, 12.5], [-2.22, 3.19, 14.73], [-0.0, 8.1, 14.73], [-0.0, 6.39, 16.95], [-2.22, 4.68, 16.95], [-2.22, 3.19, 19.17], [-0.0, 8.1, 19.17], [-0.0, 6.39, 21.39], [-2.22, 4.68, 21.39], [-2.23, 3.1, 23.51], [-0.06, 8.13, 23.58], [0.09, 6.41, 25.76], [-2.07, 4.61, 25.69], [-2.97, 3.69, 27.92], [-0.37, 8.23, 27.85], [0.96, 3.95, 51.41], [0.9, 1.58, 51.4], [3.15, 4.79, 51.38], [3.12, 7.14, 51.38], [-4.61, 10.36, 49.5], [-0.19, 4.77, 49.49], [2.03, 7.97, 49.47], [-6.88, 7.14, 49.46], [3.16, 7.18, 47.57], [3.14, 4.77, 47.55], [0.93, 1.58, 47.54], [0.9, 3.95, 47.52], [-6.84, 7.17, 45.63], [2.03, 7.97, 45.62], [-0.18, 4.78, 45.61], [-4.65, 10.34, 45.6], [0.94, 3.97, 43.69], [0.92, 1.57, 43.68], [3.15, 4.77, 43.67], [3.12, 7.14, 43.66], [-4.62, 10.35, 41.76], [-0.2, 4.76, 41.74], [2.03, 7.96, 41.73], [-6.89, 7.14, 41.72], [3.15, 7.15, 39.82], [3.13, 4.75, 39.8], [0.91, 1.56, 39.79], [0.89, 3.93, 39.78], [-6.86, 7.14, 37.88], [2.01, 7.94, 37.87], [-0.2, 4.75, 37.85], [-4.67, 10.32, 37.84], [0.92, 3.94, 35.94], [0.9, 1.54, 35.93], [3.13, 4.74, 35.92], [3.1, 7.11, 35.9], [-4.6, 10.33, 34.04], [-0.28, 4.74, 34.02], [1.96, 7.97, 34.03], [-6.81, 7.1, 34.01], [3.21, 7.14, 32.26], [3.06, 4.76, 32.21], [0.94, 1.54, 32.18], [0.86, 3.93, 32.11], [-7.08, 6.96, 30.22], [-1.97, 1.67, 30.21], [0.05, 4.87, 30.1], [-5.1, 10.24, 30.18], [0.24, 4.45, 52.62], [-7.26, 7.43, 52.64], [-5.02, 10.72, 52.61], [2.39, 7.62, 52.6], [-3.48, 7.15, 51.41], [-3.55, 4.77, 51.4], [-1.3, 7.99, 51.38], [-1.33, 10.34, 51.38], [-0.17, 7.17, 49.5], [-4.63, 7.96, 49.49], [-2.41, 11.17, 49.47], [-2.43, 3.95, 49.46], [-1.28, 10.37, 47.57], [-1.31, 7.97, 47.55], [-3.52, 4.77, 47.54], [-3.54, 7.14, 47.52], [-2.39, 3.98, 45.63], [-2.41, 11.16, 45.62], [-4.63, 7.97, 45.61], [-0.21, 7.15, 45.6], [-3.51, 7.17, 43.69], [-3.53, 4.77, 43.68], [-1.3, 7.97, 43.67], [-1.32, 10.34, 43.66], [-0.18, 7.16, 41.76], [-4.64, 7.95, 41.74], [-2.41, 11.15, 41.73], [-2.44, 3.94, 41.72], [-1.3, 10.35, 39.82], [-1.32, 7.95, 39.8], [-3.53, 4.76, 39.79], [-3.56, 7.13, 39.78], [-2.41, 3.95, 37.88], [-2.43, 11.13, 37.87], [-4.65, 7.94, 37.85], [-0.23, 7.12, 37.84], [-3.53, 7.14, 35.94], [-3.55, 4.74, 35.93], [-1.32, 7.94, 35.92], [-1.35, 10.31, 35.9], [-0.24, 7.15, 33.98], [-4.57, 7.92, 33.94], [-2.39, 11.12, 33.95], [-2.53, 3.94, 33.93], [-1.39, 10.34, 31.93], [-1.26, 7.95, 31.94], [-3.57, 4.74, 31.93], [-3.53, 7.1, 31.9], [-2.18, 4.08, 30.12], [-2.76, 10.96, 29.99], [-4.92, 7.9, 30.15], [0.19, 7.2, 30.13], [-4.2, 7.64, 52.62], [-2.81, 4.24, 52.64], [-0.57, 7.53, 52.61], [-2.05, 10.81, 52.6]], "relaxed_positions_A": [[-4.45, 5.94, 8.59], [-2.23, 10.85, 7.84], [-2.22, 9.63, 10.23], [-4.44, 8.14, 10.29], [-4.44, 6.39, 12.5], [-2.22, 11.07, 12.5], [-2.22, 9.58, 14.73], [-4.44, 8.1, 14.73], [-4.44, 6.39, 16.95], [-2.22, 11.07, 16.95], [-2.22, 9.58, 19.17], [-4.44, 8.1, 19.17], [-4.44, 6.39, 21.39], [-2.22, 11.07, 21.39], [-2.29, 9.6, 23.57], [-4.47, 8.09, 23.62], [-4.28, 6.28, 25.76], [-2.19, 11.18, 25.67], [-2.47, 9.77, 27.85], [-4.63, 8.25, 27.64], [-4.45, 12.33, 8.59], [2.22, 4.46, 7.84], [2.23, 3.25, 10.23], [0.0, 1.75, 10.29], [0.0, 0.0, 12.5], [2.22, 4.68, 12.5], [2.22, 3.19, 14.73], [0.0, 1.71, 14.73], [0.0, 0.0, 16.95], [2.22, 4.68, 16.95], [2.22, 3.19, 19.17], [0.0, 1.71, 19.17], [0.0, 0.0, 21.39], [2.22, 4.68, 21.39], [2.19, 3.22, 23.69], [-0.01, 1.66, 23.68], [0.01, 0.05, 26.01], [2.24, 4.69, 26.02], [1.8, 3.99, 28.6], [0.21, 1.6, 28.43], [-0.01, 5.94, 8.59], [-2.23, 4.46, 7.84], [-2.22, 3.25, 10.23], [0.0, 8.14, 10.29], [0.0, 6.39, 12.5], [-2.22, 4.68, 12.5], [-2.22, 3.19, 14.73], [0.0, 8.1, 14.73], [0.0, 6.39, 16.95], [-2.22, 4.68, 16.95], [-2.22, 3.19, 19.17], [0.0, 8.1, 19.17], [0.0, 6.39, 21.39], [-2.22, 4.68, 21.39], [-2.23, 3.09, 23.51], [-0.07, 8.12, 23.58], [0.08, 6.39, 25.75], [-2.08, 4.58, 25.68], [-3.0, 3.68, 27.93], [-0.39, 8.18, 27.85], [0.97, 3.96, 51.43], [0.9, 1.58, 51.41], [3.15, 4.8, 51.4], [3.12, 7.15, 51.39], [-4.61, 10.37, 49.51], [-0.18, 4.77, 49.5], [2.04, 7.98, 49.48], [-6.87, 7.14, 49.48], [3.17, 7.18, 47.58], [3.14, 4.78, 47.57], [0.93, 1.58, 47.56], [0.91, 3.95, 47.54], [-6.83, 7.18, 45.65], [2.04, 7.97, 45.63], [-0.18, 4.79, 45.62], [-4.65, 10.35, 45.61], [0.94, 3.98, 43.71], [0.92, 1.58, 43.69], [3.15, 4.78, 43.68], [3.12, 7.15, 43.67], [-4.62, 10.36, 41.77], [-0.2, 4.76, 41.76], [2.04, 7.96, 41.74], [-6.88, 7.14, 41.73], [3.15, 7.16, 39.83], [3.13, 4.76, 39.82], [0.92, 1.57, 39.81], [0.89, 3.94, 39.79], [-6.85, 7.15, 37.89], [2.02, 7.94, 37.88], [-0.2, 4.76, 37.87], [-4.67, 10.32, 37.86], [0.92, 3.95, 35.95], [0.9, 1.55, 35.94], [3.13, 4.75, 35.93], [3.1, 7.12, 35.92], [-4.6, 10.33, 34.05], [-0.28, 4.74, 34.02], [1.96, 7.97, 34.03], [-6.8, 7.11, 34.02], [3.22, 7.15, 32.26], [3.07, 4.77, 32.21], [0.94, 1.54, 32.18], [0.86, 3.93, 32.11], [-7.09, 6.96, 30.21], [-1.98, 1.67, 30.21], [0.04, 4.85, 30.09], [-5.09, 10.25, 30.17], [0.25, 4.45, 52.63], [-7.25, 7.44, 52.65], [-5.01, 10.73, 52.62], [2.4, 7.62, 52.61], [-3.48, 7.15, 51.43], [-3.54, 4.77, 51.41], [-1.29, 7.99, 51.4], [-1.32, 10.34, 51.39], [-0.16, 7.17, 49.51], [-4.63, 7.96, 49.5], [-2.41, 11.17, 49.48], [-2.43, 3.95, 49.48], [-1.28, 10.38, 47.58], [-1.3, 7.97, 47.57], [-3.51, 4.78, 47.56], [-3.54, 7.14, 47.54], [-2.39, 3.99, 45.65], [-2.41, 11.17, 45.63], [-4.62, 7.98, 45.62], [-0.2, 7.16, 45.61], [-3.5, 7.17, 43.71], [-3.52, 4.77, 43.69], [-1.29, 7.97, 43.68], [-1.32, 10.34, 43.67], [-0.18, 7.17, 41.77], [-4.64, 7.96, 41.76], [-2.41, 11.16, 41.74], [-2.44, 3.95, 41.73], [-1.29, 10.35, 39.83], [-1.31, 7.95, 39.82], [-3.53, 4.76, 39.81], [-3.55, 7.13, 39.79], [-2.41, 3.96, 37.89], [-2.43, 11.14, 37.88], [-4.64, 7.95, 37.87], [-0.22, 7.13, 37.86], [-3.52, 7.14, 35.95], [-3.54, 4.74, 35.94], [-1.31, 7.94, 35.93], [-1.34, 10.31, 35.92], [-0.24, 7.14, 33.99], [-4.56, 7.93, 33.95], [-2.39, 11.13, 33.96], [-2.53, 3.94, 33.94], [-1.4, 10.34, 31.93], [-1.25, 7.96, 31.95], [-3.59, 4.75, 31.95], [-3.53, 7.1, 31.91], [-2.2, 4.07, 30.14], [-2.75, 10.97, 29.99], [-4.92, 7.91, 30.15], [0.18, 7.18, 30.14], [-4.2, 7.65, 52.63], [-2.81, 4.24, 52.65], [-0.57, 7.54, 52.62], [-2.04, 10.82, 52.61]], "largest_force_eV_per_A": 0.017}, "notes_on_the_results": {"warnings": ["r²SCAN inverts InGaSb₂'s bands, at least with spin–orbit coupling, so its shifts are those of its p and s levels at Γ, which were told apart once beforehand. Its edges are less sure for that.", "Alone, the slab of Si₃Ge has states deep in its gap, as a face that isn't fully reconstructed does. Its bare levels, the dipole and the work may therefore be far from a real surface's, and so may the line-up where the crystals hardly bond.", "In r²SCAN's narrower gaps the two crystals' bands overlap, so charge that passes between them may make the offsets too small."]}, "run_times": ["structure search with the learned potential PET-MAD and D3 (164 atoms): 219 s on 16 vCPUs (Intel Xeon).", "r²SCAN+rVV10 potentials and edges of a bulk crystal in our DFT code, 2 runs (4 atoms): 4 s each on 16 vCPUs (AMD EPYC).", "HSE06 band edges of a bulk crystal in our DFT code, 2 runs (4 atoms): 6 to 7 s each on 16 vCPUs (AMD EPYC).", "r²SCAN+rVV10 relaxation of a slab in our DFT code, 5 runs (60 to 164 atoms): 77 to 381 s each on 16 vCPUs (Intel Xeon).", "r²SCAN+rVV10 single point of a slab in our DFT code, 5 runs (60 to 164 atoms): 53 to 301 s each on 16 vCPUs (Intel Xeon)."]}